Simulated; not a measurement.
{"reaction": "CoCp(CO) + NH3 → CoH(NH2)Cp(CO)", "what": "Oxidative addition in the gas: the metal inserts into the N–H bond of NH3.", "abbreviations": {"Cp": "cyclopentadienyl, C5H5"}, "about": "One reaction of two uncharged molecules in the gas. The first is a precursor for atomic layer or chemical vapour deposition, a fragment of one or the product of its earlier exchanges, and the other a co-reactant, etchant, by-product or radical that it may meet. Such reactions run where doses overlap, and are only analogues of those on a surface. The reaction was listed by rule, so the same pair may react faster in another way, and its molecules may never have been made. Each is taken as a monomer, though some, such as BH3 and many of Al's, dimerise. Formulas show which atoms are joined, and no multiple bonds.", "method": {"program": "PySCF 2.15.1, in Gaussian basis sets with density fitting. Elements beyond Kr have scalar-relativistic core potentials, and lighter ones no relativity.", "search": "The learned potential OrbMol-v2 searched each molecule's shapes, conformers and spins. It sought the path from random guesses with the bonds half made, and by drawing the free molecules together, and followed each saddle down on both sides. Isomers of one complex are taken to interconvert freely.", "structures": "The lowest few forms of each molecule and the lowest path's saddles were relaxed in ωB97X-D3(BJ), in def2-TZVP with def2-SVP on C and H. So were that path's intermediates, and the reactants' complex and the deepest one where the potential binds them by over 34 kJ/mol, in one whole spin. That functional also gave the harmonic vibrations (by finite differences), the dipoles, the Mayer bond orders and the Hirshfeld charges, whose free atoms are spherical, spin-restricted Hartree–Fock ones.", "energies": "Single points on those structures in def2-TZVPD, with no counterpoise correction. ωB97M-V is the main method, and each molecule has the spin that is lowest in it. Open shells are unrestricted, and so is a singlet saddle, pair's complex or molecule with a partly filled d shell, where ωB97X-D3(BJ) finds that lower. Those states were tested for stability only in that functional, from which the others start. The d⁰ molecules of Cr, Ru and Os were tested too, unless a doubt says otherwise, but are taken as open shells only where all four functionals prefer that by 8 kJ/mol or more, since exact exchange favours it. Other singlet molecules are restricted and untested. r²SCAN has no exact exchange, and usually puts barriers too low. Spin–orbit coupling is left out, but for the levels of free O, OH and halogen atoms, which are from separate first-order PBE0 runs in our DFT code.", "CCSD(T)": "On restricted Hartree–Fock orbitals with a frozen core, in def2-TZVPP, plus MP2's change on going to def2-QZVPP. It isn't extrapolated to a complete basis. Transition metals' outer s and p shells, and the d shells of Ga to Br and In to I, are correlated in these valence bases with no counterpoise correction, which overbinds their saddles and complexes (by up to 26 kJ/mol, or 39%, in a few tests in MP2).", "thermal_terms": "Ideal gases at 1 bar, of rigid rotors with unscaled harmonic vibrations, each in one conformer. The entropy of modes under about 100 cm⁻¹ is damped by Grimme's formula. All the methods share these terms.", "rates": "Transition-state theory from the free reactants over each saddle, with Eckart's tunnelling. That is in series with their meeting, as hard spheres 5 Å across, and with the products' parting, by detailed balance with such a meeting (or for a single product, with its falling apart at kT/h). They're forward rates, in the limit of high pressure, with any complex in a steady state. An error of 10 kJ/mol changes one eightfold at 300 °C. The shared entropies' error can be tenfold too, and isn't in the spread."}, "known_errors": ["Against measurements on small molecules, ωB97M-V missed three of our five marks. Its reaction enthalpies are off by 7 kJ/mol on average (8%) in 27 cases with no transition metal, which passed, and by 20 (24%) in 14 with one, which missed. Its 16 rates of abstraction are off threefold on average, which passed. Its 12 other rates are off twentyfold, and their changes between like cases by 106%, which missed. The worst are its only two of transition metals: Ti(NMe2)4 with NH3 is ten million times too slow, for no known reason, and Fe(CO)4 with H2, which changes spin, 20,000 times too fast. Its 20 activation energies are off by 7 kJ/mol (42%), which missed. In that order CCSD(T), which lacks that Ti case, is off by 6%, 16%, elevenfold, eightfold and 21%. Four more cases have no calculated rate. Nearly all the rates are of silanes and germanes, and none is of Mo, W, Ru, Rh or Ir, nor of an exchange between centres, a silylation, an addition to an oxo or a transfer of O.", "In 47 random cases with a rate, most of them small, a separate search from other random starts gave one over ten times higher in 1 (2%), by 300,000 times, and over ten times lower in 2.", "DFT refines only the potential's lowest saddle for a stage, unless that fails. "], "molecules": {"CoCp(CO)": {"spin": "triplet", "charges_e": ["Co +0.15"], "dipole_D": 1.0, "symmetry_number": 1}, "NH3": {"spin": "singlet", "reacting_bonds": ["N–H 1.01 Å, order 1.00"], "charges_e": ["N -0.33"], "dipole_D": 1.7, "symmetry_number": 3}, "CoH(NH2)Cp(CO)": {"spin": "singlet", "reacting_bonds": ["Co–N 1.91 Å, order 0.95", "Co–H 1.45 Å, order 0.81"], "charges_e": ["Co +0.09"], "dipole_D": 2.17, "symmetry_number": 1}}, "the_parted_bond_in_the_product": "N–H 2.33 Å, order 0.03", "reaction_enthalpy_at_298_K_kJ_mol": {"ωB97M-V": 72.2, "PW6B95-D3(BJ)": 80.5, "PBE0-D3(BJ)": 76.3, "r²SCAN-D4": 13.7, "CCSD(T)": 7.3, "range": "73.2 kJ/mol, 146% of their mean size", "signs": "agree"}, "of_which_zero_point_kJ_mol": 4.7, "reaction_entropy_at_298_K_J_mol_K": -163.1, "ωB97M-V_reaction_free_energy_at_1_bar_kJ_mol": {"100 °C": 133.1, "200 °C": 149.4, "300 °C": 165.5, "400 °C": 181.3}, "paths": [{"whole_spin": "singlet", "tries": 264, "path": "The lowest found. A lower one may exist.", "stages": [{"saddle_between": "the reactants' complex and the product, by descents on the potential, whose saddle is like this one", "imaginary_mode_cm-1": "954i", "enthalpy_over_the_free_reactants_at_298_K_kJ_mol": {"ωB97M-V": 104.3, "PW6B95-D3(BJ)": 109.7, "PBE0-D3(BJ)": 104.0, "r²SCAN-D4": 45.3, "CCSD(T)": 37.5, "range": "72.2 kJ/mol, 90% of their mean size", "signs": "agree"}, "of_which_zero_point_kJ_mol": 1.4, "entropy_at_298_K_J_mol_K": -166.1, "parting": ["N–H 1.59 Å, order 0.28"], "forming": ["Co–N 1.92 Å, order 0.76", "Co–H 1.45 Å, order 0.64"], "charge_on_the_first_reactants_atoms_e": 0.1, "structure_Å": "Co 0.00 0.00 0.00; C 0.22 -1.19 1.77; H 0.44 -0.80 2.77; C -1.09 -1.32 1.18; H -2.03 -1.07 1.67; C -0.95 -1.88 -0.12; H -1.75 -2.11 -0.81; C 0.45 -1.99 -0.37; H 0.90 -2.35 -1.29; C 1.16 -1.61 0.82; H 2.25 -1.57 0.92; C -0.66 1.52 0.58; O -1.11 2.50 0.95; N 1.29 0.80 -1.18; H -0.26 0.47 -1.35; H 1.15 1.76 -1.48; H 1.52 0.27 -2.01"}]}, {"whole_spin": "triplet", "tries": 240, "path": "The lowest found. A lower one may exist.", "stages": [{"saddle_between": "the reactants' complex and the product, by descents on the potential, whose saddle is like this one", "imaginary_mode_cm-1": "705i", "enthalpy_over_the_free_reactants_at_298_K_kJ_mol": {"ωB97M-V": 132.3, "PW6B95-D3(BJ)": 136.1, "PBE0-D3(BJ)": 130.9, "r²SCAN-D4": 96.4, "range": "39.7 kJ/mol, 32% of their mean size", "signs": "agree"}, "of_which_zero_point_kJ_mol": -8.3, "entropy_at_298_K_J_mol_K": -135.2, "parting": ["N–H 1.76 Å, order 0.24"], "forming": ["Co–N 1.86 Å, order 0.90", "Co–H 1.47 Å, order 0.67"], "charge_on_the_first_reactants_atoms_e": 0.08, "spin_on_them": 1.91, "structure_Å": "Co 0.00 0.00 0.00; C 0.12 -1.38 1.77; H 0.36 -1.03 2.77; C -1.18 -1.47 1.20; H -2.12 -1.20 1.68; C -1.04 -1.98 -0.13; H -1.86 -2.18 -0.82; C 0.34 -2.26 -0.35; H 0.77 -2.66 -1.27; C 1.05 -1.86 0.80; H 2.13 -1.90 0.94; C -0.81 1.53 0.86; O -1.40 2.38 1.31; N 1.07 0.66 -1.36; H -0.67 0.43 -1.23; H 0.88 1.49 -1.91; H 1.49 -0.02 -1.99"}], "lowest_complexes_found": [{"what": "the reactants' complex", "enthalpy_over_the_free_reactants_at_298_K_kJ_mol": {"ωB97M-V": -53.8, "PW6B95-D3(BJ)": -49.1, "PBE0-D3(BJ)": -52.6, "r²SCAN-D4": -53.5, "range": "4.7 kJ/mol, 9% of their mean size", "signs": "agree"}, "entropy_at_298_K_J_mol_K": -115.7, "parting": ["N–H 1.01 Å, order 0.98"], "forming": ["Co–N 2.20 Å, order 0.28", "Co–H 2.67 Å, order 0.00"], "charge_on_the_first_reactants_atoms_e": -0.22, "spin_on_them": 1.94}]}], "rates": {"whole_spin": "singlet", "°C": [100, 200, 300, 400], "log10_rate_constant_cm3_per_molecule_and_s": {"ωB97M-V": [-29.4, -26.2, -24.1, -22.6], "PW6B95-D3(BJ)": [-30.2, -26.8, -24.6, -23.0], "PBE0-D3(BJ)": [-29.4, -26.2, -24.1, -22.6], "r²SCAN-D4": [-21.2, -19.7, -18.7, -18.0], "CCSD(T)": [-20.1, -18.9, -18.0, -17.4], "range": [10.1, 7.9, 6.6, 5.6]}, "ωB97M-V_log10_chance_per_collision": [-20.2, -17.0, -14.9, -13.5], "ωB97M-V_limited_at_300_°C_by": "a saddle", "ωB97M-V_tunnelling_factor_at_the_highest_saddle": [1.8, 1.5, 1.3, 1.2]}, "doubts": ["A single product has to lose its energy in collisions, so at a reactor's low pressure the rate can be far lower, or the product may fall apart in another way.", "Some of these results are doubtful; see the notes after them."], "notes_on_the_results": {"doubts": ["CCSD(T) is unsure for CoH(NH2)Cp(CO), whose T1 diagnostic is 0.050.", "The rate is the singlet path's, which the reactants in their lowest spins can reach only by a change of spin. That crossing wasn't calculated, and can make it far slower.", "The triplet path, which the reactants enter with no crossing, gives a log10 rate constant of -25.1 at 300 °C in ωB97M-V, which is what would remain if they never crossed on the way in."]}, "run_times": ["search over shapes, conformers and spins, with the learned potential OrbMol-v2, 3 runs (4 to 17 atoms): 12 to 189 s each on 4 vCPUs (AMD EPYC).", "ωB97X-D3(BJ) relaxations and vibrations, and single points in four functionals, in PySCF, 2 runs (13 to 17 atoms): 1,400 to 3,009 s each on 8 vCPUs (AMD EPYC).", "ωB97X-D3(BJ) relaxations and vibrations, and single points in four functionals, in PySCF (4 atoms): 16 s on 4 vCPUs (AMD EPYC).", "search for a reaction's path, with the learned potential OrbMol-v2, 6 runs (17 atoms): 240 to 629 s each on 16 vCPUs (AMD EPYC, Intel Xeon).", "ωB97X-D3(BJ) saddle search and vibrations, and single points in four functionals, in PySCF, 2 runs (17 atoms): 1,188 to 2,153 s each on 8 vCPUs (AMD EPYC).", "CCSD(T) in a triple-zeta basis, and MP2 in that and a quadruple-zeta one, in PySCF, 3 runs (13 to 17 atoms): 4,819 to 19,295 s each on 32 vCPUs (AMD EPYC, Intel Xeon).", "ωB97X-D3(BJ) relaxation of a complex, its vibrations, and single points in four functionals, in PySCF (17 atoms): 3,816 s on 8 vCPUs (Intel Xeon).", "CCSD(T) in a triple-zeta basis, and MP2 in that and a quadruple-zeta one, in PySCF (4 atoms): 8 s on 4 vCPUs (AMD EPYC)."]}